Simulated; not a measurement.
{"material": "amorphous Ge₃₈Te₆₂", "family": "chalcogenide glasses", "design": {"Ge": 38, "As": 0, "Sb": 0, "Si": 0, "Ga": 0, "chalcogens": {"Te": 100}}, "nominal_atomic_percent": {"Ge": 38, "Te": 62.0}, "method": "One small cell of this glass, which a learned potential quenched from the melt. r²SCAN-D3 in the DFT code relaxed the atoms without spin, in a cell whose volume the potential had set, and HSE06 was run on the result. A gap lies between a cell's highest filled and lowest empty levels at Γ. The gap without tail states leaves about four orbitals per hundred atoms out of each band. The formation energy is from the elements' crystals, with no correction. The quench is many orders of magnitude faster than any real melt's, and the glass has no hydrogen or pores, so a deposited film may be denser or lighter. This composition may crystallise or unmix when it is really melted. In tests r²SCAN-D3 lowered the potential's resting cells by 20 to 75 meV/atom, so the potential's structures are approximate.", "check_against_measurements": "None of these values has been checked against measurements.", "atoms_in_the_cell": {"Ge": 30, "Te": 49}, "shows_crystalline_order": false, "formation_energy_ev_per_atom": 0.043, "r2scan_gap_ev": 0.436, "r2scan_gap_without_tail_states_ev": 0.943, "hse06_gap_ev": 0.668, "hse06_gap_without_tail_states_ev": 1.246, "relaxation": {"converged": true, "steps": 30, "energy_change_ev": -2.535, "largest_force_left_ev_per_angstrom": 0.044}, "structure_from_the_learned_potential": {"cubic_cell_side_angstrom": 13.744, "positions_angstrom": {"Ge": [[5.27, 1.895, 11.307], [0.045, 3.46, 1.942], [0.413, 11.271, 3.196], [2.126, 9.999, 0.004], [12.429, 11.068, 9.285], [8.398, 2.678, 9.57], [7.649, 10.124, 2.16], [6.944, 5.48, 11.955], [2.665, 12.226, 10.787], [0.327, 6.183, 13.231], [4.066, 3.343, 7.716], [11.019, 8.857, 2.52], [0.695, 3.388, 5.494], [7.839, 7.784, 1.131], [10.586, 2.645, 3.326], [2.015, 10.682, 6.929], [9.119, 0.119, 11.046], [8.437, 10.722, 9.014], [8.834, 5.441, 6.696], [10.277, 6.213, 10.304], [4.073, 3.485, 4.108], [3.592, 4.757, 0.694], [1.493, 5.785, 9.292], [6.986, 4.047, 1.841], [11.83, 0.043, 0.104], [11.602, 3.597, 8.373], [0.177, 12.013, 11.063], [8.42, 4.051, 13.501], [3.472, 6.832, 6.626], [12.897, 13.28, 2.315]], "Te": [[10.933, 2.482, 0.718], [7.057, 12.209, 10.626], [3.804, 10.133, 11.791], [13.17, 0.672, 11.682], [13.406, 10.625, 13.221], [6.752, 8.015, 12.399], [11.842, 5.922, 0.831], [3.432, 9.102, 5.339], [6.417, 12.006, 0.807], [9.945, 12.222, 13.065], [6.59, 10.707, 4.539], [1.915, 3.159, 9.726], [0.678, 12.416, 5.544], [12.081, 4.459, 4.452], [6.72, 8.868, 8.387], [11.439, 0.427, 4.332], [5.85, 1.549, 8.733], [3.246, 1.656, 5.773], [5.798, 6.346, 2.275], [10.636, 8.262, 13.683], [2.813, 11.304, 2.137], [4.853, 2.396, 1.714], [13.719, 2.025, 7.945], [9.126, 11.966, 6.85], [10.458, 9.591, 10.228], [4.535, 4.444, 11.655], [7.471, 1.623, 12.805], [0.953, 5.886, 6.641], [0.103, 9.269, 8.002], [13.473, 7.033, 10.851], [5.965, 13.138, 3.281], [3.414, 0.431, 12.391], [11.005, 3.586, 10.923], [11.262, 13.139, 8.14], [5.418, 5.125, 5.834], [8.101, 8.066, 6.064], [2.055, 4.989, 3.282], [11.301, 6.18, 7.724], [1.269, 1.074, 2.273], [7.694, 5.376, 9.35], [2.204, 7.502, 0.76], [3.708, 7.17, 9.195], [9.992, 11.202, 2.781], [8.115, 3.119, 3.992], [3.517, 12.332, 8.329], [9.503, 6.984, 3.561], [9.59, 2.431, 7.153], [1.226, 3.711, 13.185], [13.383, 8.791, 3.593]]}}, "structure_relaxed_by_dft": {"cubic_cell_side_angstrom": 13.744, "positions_angstrom": {"Ge": [[5.264, 1.952, 11.397], [13.57, 3.256, 1.833], [0.573, 11.171, 3.162], [2.268, 9.921, 0.033], [12.514, 11.18, 9.402], [8.398, 2.851, 9.662], [7.338, 9.973, 2.19], [6.838, 5.515, 12.034], [2.688, 12.209, 10.841], [0.347, 6.327, 13.212], [4.009, 3.619, 7.811], [10.866, 8.834, 2.885], [1.281, 2.181, 4.61], [7.677, 7.482, 1.346], [10.337, 2.438, 3.286], [1.894, 10.666, 6.99], [9.415, 0.271, 11.198], [8.652, 10.85, 8.936], [8.691, 6.005, 6.417], [10.423, 6.222, 10.377], [4.613, 3.528, 4.172], [3.354, 4.584, 0.83], [1.484, 5.771, 9.359], [6.709, 3.98, 1.607], [11.779, 13.577, 0.211], [11.43, 3.612, 8.132], [0.25, 11.917, 11.26], [8.401, 4.182, 13.486], [3.494, 6.94, 6.9], [13.001, 13.113, 2.301]], "Te": [[11.037, 2.374, 0.676], [7.33, 12.482, 10.407], [3.916, 10.149, 11.781], [13.186, 0.561, 11.881], [13.496, 10.383, 13.276], [6.716, 8.036, 12.647], [11.584, 5.972, 0.336], [3.501, 9.163, 5.557], [6.196, 11.712, 0.474], [9.813, 12.162, 13.204], [6.201, 11.158, 4.31], [1.318, 3.094, 9.768], [0.914, 12.466, 5.412], [11.774, 4.385, 4.432], [6.734, 9.286, 8.208], [11.505, 0.297, 4.286], [5.753, 1.744, 8.801], [3.658, 1.615, 5.86], [5.473, 6.168, 2.403], [10.584, 8.542, 0.285], [3.036, 11.222, 2.155], [4.634, 2.285, 1.414], [0.025, 2.501, 7.448], [9.765, 11.863, 6.79], [10.586, 9.595, 10.211], [4.416, 4.43, 11.797], [7.518, 1.676, 12.875], [1.025, 6.064, 6.817], [13.56, 9.378, 7.852], [13.62, 7.223, 10.809], [6.832, 13.334, 2.664], [3.324, 0.497, 12.408], [11.22, 3.595, 10.726], [11.269, 13.329, 8.563], [5.496, 5.388, 6.165], [8.148, 8.59, 5.977], [2.141, 4.595, 3.631], [11.236, 6.229, 7.699], [1.336, 0.96, 1.97], [7.688, 5.543, 9.537], [2.482, 7.4, 0.653], [3.778, 7.013, 9.47], [9.662, 11.134, 3.03], [7.726, 2.888, 3.83], [3.127, 12.569, 8.327], [9.766, 6.166, 3.842], [9.341, 2.461, 7.147], [0.98, 3.785, 13.189], [13.391, 8.745, 3.468]]}}, "run_times": ["a learned potential's quench at 0.5 K/ps in LAMMPS, 4 melts to a run, 4 runs (400 atoms): 4,175 to 5,185 s each on 4 vCPUs (AMD EPYC, Intel Xeon).", "a learned potential's quench of 6 small cells in LAMMPS (79 atoms): 193 s on 4 vCPUs (AMD EPYC).", "r²SCAN-D3 relaxation, 6 runs (79 atoms): 114 to 786 s each on 16 vCPUs (AMD EPYC, Intel Xeon).", "r²SCAN-D3 single point, 6 runs (79 atoms): 8 to 24 s each on 16 vCPUs (AMD EPYC, Intel Xeon).", "HSE06 single point, 6 runs (79 atoms): 24 to 66 s each on 16 vCPUs (AMD EPYC, Intel Xeon)."]}